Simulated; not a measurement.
{"material": "I4/mmm Cs₂HgO₂(110) on F-43m GaAs(110)", "family": "junctions of semiconductors and insulators", "design": {"substrate": "GaAs", "film": "Cs2HgO2", "fit": 1}, "method": "One abrupt interface between two stoichiometric slabs in vacuum, at 0 K, with the film strained to the substrate. Indices are on the axes of each space group's standard setting. Each crystal was relaxed beforehand in r²SCAN+rVV10 in VASP. The learned potential PET-MAD ranked its faces and endings, and with D3 chose the arrangement, and but for magnetic metals and some other magnets set the film's thinning and inner displacements and each slab's far face, which DFT holds as they are. r²SCAN+rVV10 in our DFT code (PAW, 480 eV, dipole correction) relaxed up to 6 Å on each side of the interface, and the same atoms of each slab alone, for up to three pairs of endings. The values are those of the pair with the highest work of separation less the cost of its two cuts, which is the potential's less what the bare slabs gain in DFT. Band edges are those of the unstrained bulk crystals in HSE06, plus any spin–orbit shift from r²SCAN in VASP, lined up by the atoms' potentials in each slab's middle, and followed to the interface along any field there.", "check_against_measurements": {"summary": "The valence offsets were compared with published measurements on 103 pairs, whatever face was measured, and the conduction offsets on 40, many of them derived from measured gaps. They were 0.91 and 0.93 eV off (root mean square). Half of the valence offsets were within 0.38 eV, but 19 missed by over 1 eV, and the worst by 3.9 eV. Sorted afterwards, those with a face that is said to be made neutral by a partly filled plane, or with a warning of a field, did no better than predicting no change, and those with a gap of over 6 eV were about 1.2 eV off. The work and the dipole are unchecked. About a fifth of the library was added after this comparison: most of its magnets, ordered alloys and semimetals, every crystal of over 24 atoms, and those with Pr, Nd or a noble gas.", "properties": {"valence offset": {"bar": "missed, with a mean error in a change of 0.92 eV, against a bar of 0.35 and 1.76 for predicting no change", "least_change_taken_as_resolved": "0.95 eV"}, "conduction offset": {"bar": "missed, with a mean error in a change of 0.70 eV, against a bar of 0.35 and 1.42 for predicting no change", "least_change_taken_as_resolved": "0.95 eV"}}}, "known_limit": "Our DFT code often warns that a k-mesh, which is shifted off Γ, lacks the crystal's symmetry. For 107 bulk crystals with that warning, the HSE06 gaps were within 0.1 eV of VASP's. Its effect on the slabs is untested.", "warnings": ["Nothing tests how far the two crystals would react in time, or whether this interface could be grown. Other faces, endings or oxygen contents can give very different values."], "caution": "Some of these results are doubtful; see the notes after them.", "substrate": {"formula": "GaAs", "space_group": "F-43m", "lattice_lengths_A": [5.65, 5.65, 5.65], "face": "(110)", "cells_in_the_ending": 1, "outer_planes_before_relaxing": "GaAs, GaAs at 2.0 Å", "on_the_relaxed_bare_face": "each element's outermost atom lies at a depth of 0.0 Å for As and 0.7 Å for Ga", "hse06_gap_eV": 1.31, "r2scan_rvv10_gap_without_spin_orbit_coupling_eV": 1.02, "spin_orbit_coupling_included": true, "bare_ionisation_energy_eV": 5.17, "bare_electron_affinity_eV": 3.86}, "film": {"formula": "Cs2HgO2", "space_group": "I4/mmm", "lattice_lengths_A": [4.358, 4.358, 14.579], "face": "(110)", "cells_in_the_ending": 1, "outer_planes_before_relaxing": "Cs₂HgO₂, Cs₂HgO₂ at 3.1 Å", "on_the_relaxed_bare_face": "each element's outermost atom lies at a depth of 0.0 Å for Cs, 0.1 Å for O and 0.1 Å for Hg", "note": "The lattice lengths are the unstrained crystal's, and the bare levels the strained film's.", "hse06_gap_eV": 3.41, "r2scan_rvv10_gap_without_spin_orbit_coupling_eV": 2.44, "spin_orbit_coupling_included": true, "bare_ionisation_energy_eV": 4.64, "bare_electron_affinity_eV": 1.23}, "fit": "2 cells of Cs₂HgO₂(110) on 4 of GaAs(110), with [1-11] along [1-10], in 90.3 Å² and 156 atoms; the film is strained by +4.1% and −3.5% in the plane and −1.1% along its normal", "values": {"valence_offset_eV": -1.35, "conduction_offset_eV": 0.75, "work_of_separation_J_per_m2": 0.52, "shortest_distance_across_A": 1.85, "interface_dipole_eV": -1.88, "alignment": "straddling (type I), with the lower conduction edge in GaAs and the higher valence edge in GaAs"}, "standard_errors": {}, "definitions": {"valence_offset_eV": "The film's valence edge less the substrate's.", "conduction_offset_eV": "The film's conduction edge less the substrate's.", "work_of_separation_J_per_m2": "The energy to part the interface into two relaxed slabs, with the film still strained.", "shortest_distance_across_A": "The shortest distance between an atom of the substrate and one of the film.", "interface_dipole_eV": "How far joining raises the film's levels against the substrate's, from where a common vacuum level puts them."}, "search": ["the learned potential PET-MAD, with D3's dispersion, relaxed 32 placings, and has a work of separation of 0.52 J/m² for this one", "GaAs ends, before relaxing and in one cell of its face, in GaAs, GaAs at 2.0 Å", "Cs₂HgO₂ ends, before relaxing and in one cell of its face, in Cs₂HgO₂, Cs₂HgO₂ at 3.1 Å"], "other_endings": [], "bonding": "shortest distance across 1.85 Å (O–Ga, the film's atom first); contacts within 1.17 times their covalent radii and 0.7 Å of both atoms' shortest: O–Ga 1.1 per nm² at 1.85 Å, Cs–As 6.6 per nm² at 3.54–3.92 Å, Cs–Ga 1.1 per nm² at 3.95 Å", "structure": {"cell_A": [[-7.99, 0.0, 0.0], [-3.995, -11.299, 0.0], [0.0, 0.0, 56.0]], "symbols": "Ga As Ga As Ga As Ga As Ga As Ga As Ga As Ga As Ga As Ga As Ga As Ga As Ga As Ga As Ga As Ga As Ga As Ga As Ga As Ga As Ga As Ga As Ga As Ga As Ga As Ga As Ga As Ga As Ga As Ga As Ga As Ga As Ga As Ga As Ga As Ga As Ga As Ga As Ga As Ga As Ga As Ga As Ga As Ga As Ga As Ga As Ga As Ga As Cs Cs Hg O O Cs Cs Hg O O Cs Cs Hg O O Cs Cs Hg O O Cs Cs Hg O O Cs Cs Hg O O Cs Cs Hg O O Cs Cs Hg O O Cs Cs Hg O O Cs Cs Hg O O Cs Cs Hg O O Cs Cs Hg O O", "substrate_atoms": 96, "positions_from_the_learned_potential_A": [[-6.0, -3.23, 8.2], [-8.0, -4.42, 7.54], [-7.99, -5.63, 9.69], [-6.0, -1.4, 9.79], [-5.99, -2.84, 11.79], [-7.99, -4.26, 11.76], [-7.99, -5.65, 13.77], [-5.99, -1.41, 13.77], [-5.99, -2.82, 15.77], [-7.99, -4.24, 15.77], [-7.99, -5.65, 17.76], [-5.99, -1.41, 17.76], [-5.99, -2.82, 19.76], [-7.99, -4.24, 19.76], [-7.99, -5.65, 21.76], [-5.99, -1.41, 21.76], [-5.99, -2.82, 23.76], [-7.99, -4.24, 23.76], [-7.98, -5.67, 25.73], [-6.0, -1.42, 25.77], [-5.98, -2.78, 27.83], [-7.99, -4.19, 27.71], [-8.03, -6.02, 29.24], [-5.97, -1.61, 29.97], [-2.0, -3.23, 8.2], [-4.0, -4.42, 7.54], [-4.0, -5.63, 9.69], [-2.0, -1.4, 9.79], [-2.0, -2.84, 11.79], [-4.0, -4.26, 11.76], [-3.99, -5.65, 13.77], [-2.0, -1.41, 13.77], [-2.0, -2.82, 15.77], [-3.99, -4.24, 15.77], [-3.99, -5.65, 17.76], [-2.0, -1.41, 17.76], [-2.0, -2.82, 19.76], [-3.99, -4.24, 19.76], [-3.99, -5.65, 21.76], [-2.0, -1.41, 21.76], [-2.0, -2.82, 23.76], [-3.99, -4.24, 23.76], [-3.99, -5.67, 25.72], [-2.0, -1.41, 25.75], [-1.99, -2.77, 27.79], [-3.99, -4.2, 27.69], [-4.02, -5.99, 29.28], [-1.97, -1.6, 29.92], [-6.0, -8.88, 8.2], [-8.0, -10.07, 7.54], [-7.99, -11.28, 9.69], [-6.0, -7.05, 9.79], [-5.99, -8.49, 11.79], [-7.99, -9.91, 11.76], [-3.99, 0.0, 13.77], [-5.99, -7.06, 13.77], [-5.99, -8.47, 15.77], [-7.99, -9.89, 15.77], [-3.99, 0.0, 17.76], [-5.99, -7.06, 17.76], [-5.99, -8.47, 19.76], [-7.99, -9.89, 19.76], [-3.99, 0.0, 21.76], [-5.99, -7.06, 21.76], [-5.99, -8.47, 23.76], [-7.99, -9.89, 23.76], [-4.0, -0.01, 25.74], [-5.99, -7.09, 25.77], [-5.96, -8.49, 27.8], [-7.99, -9.88, 27.75], [-3.98, -0.41, 29.34], [-6.03, -7.17, 29.9], [-9.99, -8.88, 8.2], [-4.0, -10.07, 7.54], [-4.0, -11.28, 9.69], [-9.99, -7.05, 9.79], [-9.99, -8.49, 11.79], [-4.0, -9.91, 11.76], [-7.99, 0.0, 13.77], [-9.99, -7.06, 13.77], [-9.99, -8.47, 15.77], [-3.99, -9.89, 15.77], [0.0, 0.0, 17.76], [-9.99, -7.06, 17.76], [-9.99, -8.47, 19.76], [-3.99, -9.89, 19.76], [-7.99, 0.0, 21.76], [-9.99, -7.06, 21.76], [-9.99, -8.47, 23.76], [-3.99, -9.89, 23.76], [-3.99, -11.29, 25.77], [-9.98, -7.08, 25.76], [-10.02, -8.5, 27.78], [-4.0, -9.94, 27.81], [-7.98, -0.14, 29.8], [-10.02, -7.22, 29.9], [-2.3, -4.08, 48.46], [-1.02, -0.36, 48.46], [-5.66, -2.22, 48.32], [-7.48, -2.99, 48.32], [-3.84, -1.46, 48.31], [-3.31, -1.29, 45.35], [-7.99, -3.14, 45.35], [-10.65, -10.69, 45.45], [-0.49, -0.13, 45.45], [-2.82, -4.31, 45.45], [-2.3, -4.19, 42.33], [-1.0, -0.25, 42.33], [-5.65, -2.22, 42.33], [-7.55, -2.71, 42.33], [-3.74, -1.75, 42.33], [-3.3, -1.37, 39.28], [-7.99, -3.08, 39.28], [-10.64, -10.69, 39.28], [-4.55, -11.18, 39.28], [-2.74, -4.57, 39.28], [-2.25, -4.13, 36.25], [-1.03, -0.31, 36.32], [-5.66, -2.18, 36.18], [-7.52, -2.83, 36.09], [-3.8, -1.52, 36.23], [-3.62, -1.52, 33.11], [-7.98, -3.26, 32.88], [-10.21, -10.25, 32.26], [-4.02, -10.57, 31.43], [-2.74, -4.38, 33.36], [-8.29, -9.73, 48.46], [-7.01, -6.01, 48.46], [-3.66, -7.87, 48.32], [-5.48, -8.64, 48.32], [-9.83, -7.11, 48.31], [-9.3, -6.94, 45.35], [-5.99, -8.79, 45.35], [-4.65, -5.04, 45.45], [-6.49, -5.78, 45.45], [-8.81, -9.96, 45.45], [-8.29, -9.84, 42.33], [-6.99, -5.9, 42.33], [-3.65, -7.87, 42.33], [-5.55, -8.36, 42.33], [-9.73, -7.4, 42.33], [-9.29, -7.02, 39.28], [-5.99, -8.73, 39.28], [-4.65, -5.04, 39.28], [-6.55, -5.53, 39.28], [-8.73, -10.22, 39.28], [-8.3, -9.77, 36.15], [-6.93, -5.96, 36.27], [-3.64, -7.89, 36.22], [-5.46, -8.65, 36.18], [-9.8, -7.17, 36.28], [-9.1, -6.86, 33.3], [-5.82, -8.83, 33.03], [-4.58, -5.08, 33.3], [-6.45, -5.73, 33.36], [-8.54, -9.95, 33.22]], "relaxed_positions_A": [[-6.0, -3.23, 8.2], [-8.0, -4.42, 7.54], [-7.99, -5.63, 9.69], [-6.0, -1.4, 9.79], [-5.99, -2.84, 11.79], [-7.99, -4.26, 11.76], [-7.99, -5.65, 13.77], [-5.99, -1.41, 13.77], [-5.99, -2.82, 15.77], [-7.99, -4.24, 15.77], [-7.99, -5.65, 17.76], [-5.99, -1.41, 17.76], [-5.99, -2.82, 19.76], [-7.99, -4.24, 19.76], [-7.99, -5.65, 21.76], [-5.99, -1.41, 21.76], [-5.99, -2.82, 23.76], [-7.99, -4.24, 23.76], [-7.98, -5.66, 25.73], [-6.0, -1.42, 25.77], [-5.98, -2.78, 27.84], [-7.99, -4.18, 27.71], [-8.02, -6.02, 29.25], [-5.98, -1.6, 29.98], [-2.0, -3.23, 8.2], [-4.0, -4.42, 7.54], [-4.0, -5.63, 9.69], [-2.0, -1.4, 9.79], [-2.0, -2.84, 11.79], [-4.0, -4.26, 11.76], [-3.99, -5.65, 13.77], [-2.0, -1.41, 13.77], [-2.0, -2.82, 15.77], [-3.99, -4.24, 15.77], [-3.99, -5.65, 17.76], [-2.0, -1.41, 17.76], [-2.0, -2.82, 19.76], [-3.99, -4.24, 19.76], [-3.99, -5.65, 21.76], [-2.0, -1.41, 21.76], [-2.0, -2.82, 23.76], [-3.99, -4.24, 23.76], [-3.99, -5.67, 25.73], [-2.0, -1.41, 25.76], [-2.0, -2.77, 27.8], [-3.99, -4.2, 27.69], [-4.02, -5.99, 29.28], [-1.97, -1.59, 29.93], [-6.0, -8.88, 8.2], [-8.0, -10.07, 7.54], [-7.99, -11.28, 9.69], [-6.0, -7.05, 9.79], [-5.99, -8.49, 11.79], [-7.99, -9.91, 11.76], [-3.99, 0.0, 13.77], [-5.99, -7.06, 13.77], [-5.99, -8.47, 15.77], [-7.99, -9.89, 15.77], [-3.99, 0.0, 17.76], [-5.99, -7.06, 17.76], [-5.99, -8.47, 19.76], [-7.99, -9.89, 19.76], [-3.99, 0.0, 21.76], [-5.99, -7.06, 21.76], [-5.99, -8.47, 23.76], [-7.99, -9.89, 23.76], [-4.0, -0.0, 25.74], [-5.99, -7.09, 25.77], [-5.96, -8.48, 27.81], [-7.99, -9.88, 27.76], [-3.98, -0.41, 29.34], [-6.02, -7.17, 29.91], [-9.99, -8.88, 8.2], [-4.0, -10.07, 7.54], [-4.0, -11.28, 9.69], [-9.99, -7.05, 9.79], [-9.99, -8.49, 11.79], [-4.0, -9.91, 11.76], [-7.99, 0.0, 13.77], [-9.99, -7.06, 13.77], [-9.99, -8.47, 15.77], [-3.99, -9.89, 15.77], [0.0, 0.0, 17.76], [-9.99, -7.06, 17.76], [-9.99, -8.47, 19.76], [-3.99, -9.89, 19.76], [-7.99, 0.0, 21.76], [-9.99, -7.06, 21.76], [-9.99, -8.47, 23.76], [-3.99, -9.89, 23.76], [-4.0, -11.29, 25.77], [-9.98, -7.08, 25.77], [-10.03, -8.5, 27.79], [-4.0, -9.94, 27.82], [-7.98, -0.13, 29.81], [-10.02, -7.21, 29.91], [-2.29, -4.08, 48.42], [-1.01, -0.37, 48.42], [-5.65, -2.23, 48.28], [-7.47, -3.0, 48.28], [-3.83, -1.46, 48.27], [-3.3, -1.3, 45.3], [-7.99, -3.15, 45.3], [-10.64, -10.7, 45.4], [-0.49, -0.13, 45.41], [-2.82, -4.31, 45.4], [-2.29, -4.2, 42.28], [-0.99, -0.26, 42.28], [-5.64, -2.22, 42.28], [-7.54, -2.71, 42.28], [-3.73, -1.75, 42.28], [-3.29, -1.37, 39.24], [-7.99, -3.08, 39.24], [-10.63, -10.7, 39.24], [-4.55, -11.19, 39.24], [-2.73, -4.58, 39.24], [-2.25, -4.14, 36.23], [-1.02, -0.32, 36.28], [-5.64, -2.2, 36.17], [-7.5, -2.84, 36.08], [-3.79, -1.52, 36.22], [-3.62, -1.53, 33.12], [-7.99, -3.29, 32.85], [-10.23, -10.24, 32.27], [-4.03, -10.54, 31.43], [-2.74, -4.39, 33.36], [-8.28, -9.73, 48.42], [-7.0, -6.02, 48.42], [-3.65, -7.88, 48.28], [-5.47, -8.65, 48.28], [-9.83, -7.11, 48.27], [-9.29, -6.95, 45.3], [-5.99, -8.8, 45.3], [-4.65, -5.05, 45.4], [-6.48, -5.78, 45.41], [-8.81, -9.96, 45.4], [-8.29, -9.85, 42.28], [-6.99, -5.91, 42.28], [-3.64, -7.87, 42.28], [-5.55, -8.36, 42.28], [-9.72, -7.4, 42.28], [-9.28, -7.02, 39.24], [-5.99, -8.73, 39.24], [-4.64, -5.05, 39.24], [-6.55, -5.54, 39.24], [-8.72, -10.23, 39.24], [-8.3, -9.77, 36.14], [-6.92, -5.96, 36.25], [-3.63, -7.9, 36.22], [-5.45, -8.66, 36.17], [-9.8, -7.17, 36.27], [-9.11, -6.88, 33.31], [-5.83, -8.84, 33.03], [-4.58, -5.09, 33.32], [-6.44, -5.74, 33.37], [-8.54, -9.95, 33.21]], "largest_force_eV_per_A": 0.023}, "notes_on_the_results": {"warnings": ["The joined cell has rearranged, moving an atom of O in Cs₂HgO₂ by 1.9 Å, and another search could end elsewhere."]}, "run_times": ["structure search with the learned potential PET-MAD and D3 (156 atoms): 300 s on 16 vCPUs (AMD EPYC).", "r²SCAN+rVV10 potentials and edges of a bulk crystal in our DFT code, 2 runs (2 to 5 atoms): 7 to 9 s each on 16 vCPUs (AMD EPYC, Intel Xeon).", "HSE06 band edges of a bulk crystal in our DFT code, 2 runs (2 to 5 atoms): 11 s each on 16 vCPUs (AMD EPYC, Intel Xeon).", "r²SCAN+rVV10 relaxation of a slab in our DFT code, 3 runs (60 to 156 atoms): 52 to 311 s each on 16 vCPUs (AMD EPYC, Intel Xeon).", "r²SCAN+rVV10 single point of a slab in our DFT code, 3 runs (60 to 156 atoms): 41 to 258 s each on 16 vCPUs (AMD EPYC)."]}